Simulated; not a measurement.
{"reaction": "In(CH3)3 + SiH2 → In(SiH2CH3)(CH3)2", "what": "Insertion in the gas: SiH2 inserts into the In–CH3 bond.", "about": "One reaction of two uncharged molecules in the gas. The first is a precursor for atomic layer or chemical vapour deposition, a fragment of one or the product of its earlier exchanges, and the other a co-reactant, etchant, by-product or radical that it may meet. Such reactions run where doses overlap, and are only analogues of those on a surface. The reaction was listed by rule, so the same pair may react faster in another way, and its molecules may never have been made. Each is taken as a monomer, though some, such as BH3 and many of Al's, dimerise. Formulas show which atoms are joined, and no multiple bonds.", "method": {"program": "PySCF 2.15.1, in Gaussian basis sets with density fitting. Elements beyond Kr have scalar-relativistic core potentials, and lighter ones no relativity.", "search": "The learned potential OrbMol-v2 searched each molecule's shapes, conformers and spins. It sought the path from random guesses with the bonds half made, and by drawing the free molecules together, and followed each saddle down on both sides. Isomers of one complex are taken to interconvert freely.", "structures": "The lowest few forms of each molecule and the lowest path's saddles were relaxed in ωB97X-D3(BJ), in def2-TZVP with def2-SVP on C and H. So were that path's intermediates, and the reactants' complex and the deepest one where the potential binds them by over 34 kJ/mol, in one whole spin. That functional also gave the harmonic vibrations (by finite differences), the dipoles, the Mayer bond orders and the Hirshfeld charges, whose free atoms are spherical, spin-restricted Hartree–Fock ones.", "energies": "Single points on those structures in def2-TZVPD, with no counterpoise correction. ωB97M-V is the main method, and each molecule has the spin that is lowest in it. Open shells are unrestricted, and so is a singlet saddle, pair's complex or molecule with a partly filled d shell, where ωB97X-D3(BJ) finds that lower. Those states were tested for stability only in that functional, from which the others start. The d⁰ molecules of Cr, Ru and Os were tested too, unless a doubt says otherwise, but are taken as open shells only where all four functionals prefer that by 8 kJ/mol or more, since exact exchange favours it. Other singlet molecules are restricted and untested. r²SCAN has no exact exchange, and usually puts barriers too low. Spin–orbit coupling is left out, but for the levels of free O, OH and halogen atoms, which are from separate first-order PBE0 runs in our DFT code.", "CCSD(T)": "On restricted Hartree–Fock orbitals with a frozen core, in def2-TZVPP, plus MP2's change on going to def2-QZVPP. It isn't extrapolated to a complete basis. Transition metals' outer s and p shells, and the d shells of Ga to Br and In to I, are correlated in these valence bases with no counterpoise correction, which overbinds their saddles and complexes (by up to 26 kJ/mol, or 39%, in a few tests in MP2).", "thermal_terms": "Ideal gases at 1 bar, of rigid rotors with unscaled harmonic vibrations, each in one conformer. The entropy of modes under about 100 cm⁻¹ is damped by Grimme's formula. All the methods share these terms.", "rates": "Transition-state theory from the free reactants over each saddle, with Eckart's tunnelling. That is in series with their meeting, as hard spheres 5 Å across, and with the products' parting, by detailed balance with such a meeting (or for a single product, with its falling apart at kT/h). They're forward rates, in the limit of high pressure, with any complex in a steady state. An error of 10 kJ/mol changes one eightfold at 300 °C. The shared entropies' error can be tenfold too, and isn't in the spread."}, "known_errors": ["Against measurements on small molecules, ωB97M-V missed three of our five marks. Its reaction enthalpies are off by 7 kJ/mol on average (8%) in 27 cases with no transition metal, which passed, and by 20 (24%) in 14 with one, which missed. Its 16 rates of abstraction are off threefold on average, which passed. Its 12 other rates are off twentyfold, and their changes between like cases by 106%, which missed. The worst are its only two of transition metals: Ti(NMe2)4 with NH3 is ten million times too slow, for no known reason, and Fe(CO)4 with H2, which changes spin, 20,000 times too fast. Its 20 activation energies are off by 7 kJ/mol (42%), which missed. In that order CCSD(T), which lacks that Ti case, is off by 6%, 16%, elevenfold, eightfold and 21%. Four more cases have no calculated rate. Nearly all the rates are of silanes and germanes, and none is of Mo, W, Ru, Rh or Ir, nor of an exchange between centres, a silylation, an addition to an oxo or a transfer of O.", "In 47 random cases with a rate, most of them small, a separate search from other random starts gave one over ten times higher in 1 (2%), by 300,000 times, and over ten times lower in 2.", "DFT refines only the potential's lowest saddle for a stage, unless that fails. "], "molecules": {"In(CH3)3": {"spin": "singlet", "reacting_bonds": ["In–C 2.15 Å, order 1.03"], "charges_e": ["In +0.60"], "dipole_D": 0.01, "symmetry_number": 6}, "SiH2": {"spin": "singlet", "dipole_D": 0.27, "symmetry_number": 2}, "In(SiH2CH3)(CH3)2": {"spin": "singlet", "reacting_bonds": ["In–Si 2.55 Å, order 0.91", "Si–C 1.88 Å, order 1.10"], "charges_e": ["In +0.49", "Si +0.14"], "dipole_D": 0.75, "symmetry_number": 1}}, "the_parted_bond_in_the_product": "In–C 3.72 Å, order 0.00", "reaction_enthalpy_at_298_K_kJ_mol": {"ωB97M-V": -260.0, "PW6B95-D3(BJ)": -272.4, "PBE0-D3(BJ)": -285.7, "r²SCAN-D4": -289.8, "CCSD(T)": -260.3, "range": "29.8 kJ/mol, 11% of their mean size", "signs": "agree"}, "of_which_zero_point_kJ_mol": 18.3, "reaction_entropy_at_298_K_J_mol_K": -151.0, "ωB97M-V_reaction_free_energy_at_1_bar_kJ_mol": {"100 °C": -203.3, "200 °C": -187.8, "300 °C": -172.3, "400 °C": -156.8}, "paths": [{"whole_spin": "singlet", "tries": 64, "path": "The lowest found. A lower one may exist.", "stages": [{"no_barrier": "On the potential the free reactants can fall together into the product with no barrier. ωB97X-D3(BJ) single points at 25 places on that approach, from +2 to -307 kJ/mol over those molecules in their lowest spins, show none over 4 kJ/mol, though one between two of them wouldn't show, and that functional and basis tend to bind more than ωB97M-V does."}], "lowest_complexes_found": [{"what": "the reactants' complex", "enthalpy_over_the_free_reactants_at_298_K_kJ_mol": {"ωB97M-V": -29.2, "PW6B95-D3(BJ)": -38.8, "PBE0-D3(BJ)": -44.6, "r²SCAN-D4": -45.5, "range": "16.3 kJ/mol, 41% of their mean size", "signs": "agree"}, "entropy_at_298_K_J_mol_K": -128.1, "parting": ["In–C 2.19 Å, order 0.87"], "forming": ["In–Si 4.60 Å, order 0.05", "Si–C 2.50 Å, order 0.32"], "charge_on_the_first_reactants_atoms_e": 0.2}]}], "rates": {"no_saddle": "The methods enter only by the reaction's free energy, so their agreement says nothing of the rate's error.", "°C": [100, 200, 300, 400], "log10_rate_constant_cm3_per_molecule_and_s": {"hard spheres": [-9.4, -9.3, -9.3, -9.2]}, "ωB97M-V_log10_chance_per_collision": [0.0, 0.0, 0.0, 0.0], "ωB97M-V_limited_at_300_°C_by": "the reactants' meeting, so this is only a ceiling, and the need to line up can make the real rate far lower"}, "doubts": ["A single product has to lose its energy in collisions, so at a reactor's low pressure the rate can be far lower, or the product may fall apart in another way."], "run_times": ["search over shapes, conformers and spins, with the learned potential OrbMol-v2, 3 runs (3 to 16 atoms): 13 to 32 s each on 4 vCPUs (AMD EPYC, Intel Xeon).", "ωB97X-D3(BJ) relaxations and vibrations, and single points in four functionals, in PySCF, 2 runs (3 to 13 atoms): 13 to 356 s each on 4 vCPUs (AMD EPYC).", "ωB97X-D3(BJ) relaxations and vibrations, and single points in four functionals, in PySCF (16 atoms): 639 s on 8 vCPUs (AMD EPYC).", "search for a reaction's path, with the learned potential OrbMol-v2 (16 atoms): 273 s on 16 vCPUs (AMD EPYC).", "ωB97X-D3(BJ) single points along a path, in PySCF (16 atoms): 168 s on 8 vCPUs (AMD EPYC).", "ωB97X-D3(BJ) relaxation of a complex, its vibrations, and single points in four functionals, in PySCF (16 atoms): 603 s on 8 vCPUs (Intel Xeon).", "CCSD(T) in a triple-zeta basis, and MP2 in that and a quadruple-zeta one, in PySCF (13 atoms): 517 s on 8 vCPUs (AMD EPYC).", "CCSD(T) in a triple-zeta basis, and MP2 in that and a quadruple-zeta one, in PySCF (3 atoms): 7 s on 4 vCPUs (AMD EPYC).", "CCSD(T) in a triple-zeta basis, and MP2 in that and a quadruple-zeta one, in PySCF (16 atoms): 862 s on 16 vCPUs (Intel Xeon)."]}